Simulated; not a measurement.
{"formula": "Y10SiSb5", "space_group": "Pmc2_1", "property": "orbital make-up of the electronic states", "method": {"name": "r²SCAN+rVV10, with Löwdin's projections of the states", "program": "our DFT code", "known_error": "In our tests on 61 crystals, our DFT code and VASP agreed within 0.05 eV on a centre and 1 point on a share nine times in ten, but another choice of orbitals often changes a share by 10 to 60% of itself, and typically moves a centre by 0.1 eV, or by 0.3 for an early metal's d and 0.7 for a metal's p."}, "notes": ["Our DFT code projects the states on free atoms' orbitals, made orthogonal by Löwdin's method, and our own script averages over energy, so counts and shares are approximate.", "A shell's centre is the mean energy of the middle 80% of its filled states, over all its element's atoms, and its marks are the means around their 10% and 90% points. Its count includes its share of the bonds, so a formally empty shell has one too.", "Energies are from the Fermi level, and states are counted down to −17 eV. A shell may have gaps between its marks, so its centre is a mean and needn't be a level. Weight in a distant band can pull a mark far out, and the centre too.", "Densities of states are of both spins, and are converged to about 5%, except beside narrow peaks and in dips. Those at the Fermi level are averaged over about 0.1 eV, so beside a steep edge they take in its tail.", "The rest of the states lies in shells that aren't named, such as most elements' outer s, or in no orbital, as between the atoms. Most metals' empty p shells aren't projected on, so their neighbours' counts and shares take in part of that weight.", "The d shell of Y is wide enough to take in part of the neighbours' states, so its weight in the filled states and at the Fermi level can be too high.", "These states are calculated without spin–orbit coupling, which would split Sb 5p."], "caution": "The crystal's structure or ground state is in some doubt; see the notes after the results.", "values": {"filled_shells": {"Y 4d": {"electrons_per_atom": 2.1, "centre_eV": -1.89, "lower_mark_eV": null, "upper_mark_eV": -0.2}, "Si 3p": {"electrons_per_atom": 3.2, "centre_eV": -2.17, "lower_mark_eV": -3.6, "upper_mark_eV": -1.4}, "Sb 5s": {"electrons_per_atom": 1.5, "centre_eV": -9.86, "lower_mark_eV": -10.3, "upper_mark_eV": -9.0}, "Sb 5p": {"electrons_per_atom": 3.8, "centre_eV": -3.11, "lower_mark_eV": -4.4, "upper_mark_eV": -2.0}}, "states_at_the_fermi_level_per_eV_per_atom": 0.68, "mean_states_per_eV_per_atom_in_ranges_from_the_fermi_level": {"−1.5 to 0 eV": 0.46, "−0.3 to 0 eV": 0.85, "0 to 0.3 eV": 0.71, "0 to 1.5 eV": 0.7}, "shares_at_the_fermi_level_percent": {"Y 4d": 87, "Sb 5p": 4, "Si 3p": 1, "the rest": 8}, "states_at_the_fermi_level_per_eV_per_atom_of_its_element": {"Y 4d": 0.94, "Si 3p": 0.13, "Sb 5s": 0.007, "Sb 5p": 0.079}}, "structure": {"cell": {"a": 9.132, "b": 8.038, "c": 11.952}, "sites": [["Y", "2a", 0, 0.0885, 0], ["Y", "2a", 0, 0.21, 0.2884], ["Y", "2a", 0, 0.3905, 0.5828], ["Y", "2b", 0.5, 0.096, 0.9971], ["Y", "2b", 0.5, 0.2746, 0.283], ["Y", "2b", 0.5, 0.42, 0.5616], ["Y", "4c", 0.1877, 0.4381, 0.8534], ["Y", "4c", 0.2928, 0.063, 0.7182], ["Si", "2a", 0, 0.1703, 0.7682], ["Sb", "2b", 0.5, 0.3401, 0.8095], ["Sb", "4c", 0.2404, 0.3158, 0.1134], ["Sb", "4c", 0.2581, 0.1829, 0.459]], "relaxed_in": "r²SCAN+rVV10", "starting_structure": "a guess, made by putting other elements into another crystal's structure, and relaxing or resizing it with learned potentials"}, "ground_state": {"method": "r²SCAN+rVV10", "program": "our DFT code", "energy_above_hull_meV_per_atom": 5, "magnetic_order": "ferromagnetic", "kind_of_order_is_decided_in_this_method": false}, "notes_on_the_results": {"notes": ["Part of Y 4d lies far down, among the s bands, which pull its lower mark down to −6.2 eV, so that isn't given as a value.", "Within 1.5 eV of the Fermi level the density of states, per eV and atom and averaged over about 0.1 eV, is highest (1.01) at −0.35 eV. Unaveraged, it is under 0.002, as in a gap or a very light band, from about −1.43 to −1.08 eV.", "The remaining notes are on the crystal's structure and ground state.", "The magnetic order is undecided, since the lowest states are too close to rank with confidence. DFT often gives a metal weak moments that the real one lacks, so this one's may not be real."]}, "run_times": {"this_property": ["Our DFT code, r²SCAN+rVV10 single point with density of states (32 atoms, 60 k-points, 384-point k-mesh for the density of states, spin-polarised): 30 min on 16 vCPUs (Intel Xeon)."]}}